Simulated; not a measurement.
{"series": "Adsorption of the hydrides of group 16 on bare monoclinic ZrO₂(-111), beyond DFT", "what_changes": "the element", "about": "These values are gathered from the members' own records, and the series may have further members that aren't given here. A pair of members is compared in the methods that have both. The methods disagree on it if two put it in opposite orders, each by more than any stated margin, and it's otherwise too close to tell if one is within that margin. Signs are counted likewise. A percentage is null where the mean size is within the margin. Agreement between methods doesn't show that they're right.", "quantities": [{"quantity": "adsorption energy, in eV", "methods_and_checks": ["Plane-wave PAW DFT, with one adsorbate in a periodic slab's cell. A learned potential proposed the poses, r²SCAN+rVV10 relaxed the best, and the other functionals took its lowest structure, which they relaxed again on metals and left as it was elsewhere, so another form may be lower in them. Each value is for the lowest structure found in which the adsorbate stays whole, counted from the clean slab and the free adsorbate, and is negative for binding. A member that reacted in every start, or in effect in its lowest structure, is missing. Reactions weren't searched for and no barrier was calculated, so a member with no remark on a lower product may be only metastable too. Members can also differ in their cell, as each one's coverage shows, and unlike surfaces in their slab's thickness and in how fully they're ended. The methods beyond DFT are single points on r²SCAN+rVV10's structures. The RPA takes the whole slab and PBEsol's orbitals, and rSE adds renormalised single excitations. A CCSD(T)-corrected value is RPA+rSE's on the slab, or failing that r²SCAN+rVV10's, plus CCSD(T)'s difference from it on a capped cluster."], "members": [{"member": "H2O", "note": "0.8 per nm²; O bonded to the surface's Zr at 2.26 Å, hydrogen-bonded; the search also met a lower product of a reaction, at -1.52 eV in r²SCAN+rVV10; in RPA+rSE its class is unchecked against measurements", "RPA+rSE": -1.28, "RPA": -1.14, "r²SCAN+rVV10": -1.34, "rev-vdW-DF2": -1.18, "RPBE-D3": -1.02, "HSE06-D3": -1.27, "ωB97M-V": -1.31}, {"member": "H2S", "note": "0.8 per nm²; S bonded to the surface's Zr at 2.85 Å, hydrogen-bonded; the search also met a lower product of a reaction, at -1.52 eV in r²SCAN+rVV10; in r²SCAN+rVV10 its class is unchecked against measurements; in RPA+rSE its class is unchecked against measurements", "RPA+rSE": -0.83, "RPA": -0.68, "r²SCAN+rVV10": -0.84, "rev-vdW-DF2": -0.75, "RPBE-D3": -0.67, "HSE06-D3": -0.89, "ωB97M-V": -0.79}], "agreement": {"margin": 0.05, "all methods": {"on_each_member's_sign": {"agree": 2, "disagree": 0}, "on_each_pair's_order": {"agree": 1, "disagree": 0}}, "RPA against RPA+rSE": {"on_each_member's_sign": {"agree": 2, "disagree": 0}, "on_each_pair's_order": {"agree": 1, "disagree": 0}, "mean_difference": 0.145, "mean_absolute_difference_as_percent_of_the_mean_size": 13.7, "mean_absolute_difference_in_changes_between_members_as_percent_of_their_mean_size": 2.2}, "r²SCAN+rVV10 against RPA+rSE": {"on_each_member's_sign": {"agree": 2, "disagree": 0}, "on_each_pair's_order": {"agree": 1, "disagree": 0}, "mean_difference": -0.035, "mean_absolute_difference_as_percent_of_the_mean_size": 3.3, "mean_absolute_difference_in_changes_between_members_as_percent_of_their_mean_size": 11.1}, "rev-vdW-DF2 against RPA+rSE": {"on_each_member's_sign": {"agree": 2, "disagree": 0}, "on_each_pair's_order": {"agree": 1, "disagree": 0}, "mean_difference": 0.09, "mean_absolute_difference_as_percent_of_the_mean_size": 8.5, "mean_absolute_difference_in_changes_between_members_as_percent_of_their_mean_size": 4.4}, "RPBE-D3 against RPA+rSE": {"on_each_member's_sign": {"agree": 2, "disagree": 0}, "on_each_pair's_order": {"agree": 1, "disagree": 0}, "mean_difference": 0.21, "mean_absolute_difference_as_percent_of_the_mean_size": 19.9, "mean_absolute_difference_in_changes_between_members_as_percent_of_their_mean_size": 22.2}, "HSE06-D3 against RPA+rSE": {"on_each_member's_sign": {"agree": 2, "disagree": 0}, "on_each_pair's_order": {"agree": 1, "disagree": 0}, "mean_difference": -0.025, "mean_absolute_difference_as_percent_of_the_mean_size": 3.3, "mean_absolute_difference_in_changes_between_members_as_percent_of_their_mean_size": 15.6}, "ωB97M-V against RPA+rSE": {"on_each_member's_sign": {"agree": 2, "disagree": 0}, "on_each_pair's_order": {"agree": 1, "disagree": 0}, "mean_difference": 0.005, "mean_absolute_difference_as_percent_of_the_mean_size": 3.3, "mean_absolute_difference_in_changes_between_members_as_percent_of_their_mean_size": 15.6}}}]}